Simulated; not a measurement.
{"material": "Ibam V₆Si₅(010) on P-31m CdAs₂O₆(10-10)", "family": "metals on semiconductors and insulators", "design": {"substrate": "CdAs2O6", "film": "V6Si5", "fit": 1}, "method": "One abrupt interface between two stoichiometric slabs in vacuum, at 0 K, with the film strained to the substrate. Indices are on the axes of each space group's standard setting. Each crystal was relaxed beforehand in r²SCAN+rVV10 in VASP. The learned potential PET-MAD ranked its faces and endings, and with D3 chose the arrangement, and but for magnetic metals and some other magnets set the film's thinning and inner displacements and each slab's far face, which DFT holds as they are. r²SCAN+rVV10 in our DFT code (PAW, 480 eV, dipole correction) relaxed up to 6 Å on each side of the interface, and the same atoms of each slab alone, for up to three pairs of endings. The values are those of the pair with the highest work of separation less the cost of its two cuts, which is the potential's less what the bare slabs gain in DFT. Band edges are those of the unstrained bulk crystals in HSE06, plus any spin–orbit shift from r²SCAN in VASP, lined up by the atoms' potentials in each slab's middle, and followed to the interface along any field there.", "check_against_measurements": {"summary": "The barriers were compared with published measurements on 249 pairs, whatever face was measured and with a pair's two barriers related by its measured gap, and were 0.45 eV off for electrons and 0.53 for holes (root mean square), with the largest misses on wide gaps. Their differences between two substrates under one metal beat predicting none, though for electrons only narrowly without the gaps of over 5 eV, but those between two metals on one substrate didn't: they were 0.44 eV off against 0.38, though 70% of those measured at 0.2 eV or more had the right sign. The works were compared with those of 62 pairs, mostly from liquid drops on ceramics or glass and then raised by 28% (the median by which the solid metals' calculated surface energies exceed their liquids' measured surface tensions), and were 0.76 J/m² too high on average, most of all on nitrides, SiC and diamond, and their differences were worse than predicting none (1.04 against 0.54 J/m²). The dipole is unchecked. Where two metals' barriers were calculated to differ by 0.65 eV or more, the measured difference was typically a third of that, so a ranking of metals is the calculation's, and may not hold in real contacts. The 25 electron barriers that were calculated at 0.6 eV or less, with 1.5 eV or more for holes, were 0.5 eV too low on average. About a fifth of the library was added after this comparison: most of its magnets, ordered alloys and semimetals, every crystal of over 24 atoms, and those with Pr, Nd or a noble gas. Eleven electron barriers with those metals, seven of them Cr's, were then 0.77 eV off, or 0.43 without Cr on BN, which was 2.2 eV too low. Three more were stopped unfinished.", "properties": {"electron barrier": {"bar": "missed, with an error in a change of substrate of 0.63 eV, against a bar of 0.40 and 1.31 for predicting no change", "least_change_taken_as_resolved": "0.65 eV"}, "hole barrier": {"bar": "missed, with an error in a change of substrate of 0.80 eV, against a bar of 0.40 and 1.71 for predicting no change", "least_change_taken_as_resolved": "0.8 eV"}}, "failed": {"a barrier's change between two metals on one substrate": "an error of 0.44 eV, against a bar of 0.40 and 0.38 for predicting no change", "work of separation": "an error in a change of 1.04 J/m², against a bar of 0.45 and 0.54 for predicting no change"}}, "known_limit": "Against measurements of liquid metals on crystals with a gap, this method's works of separation did worse than predicting no change. They are those of ideal, clean faces, and can be many times the measured ones, above all on diamond, SiC and nitrides.", "warnings": ["Nothing tests how far the two crystals would react in time, or whether this interface could be grown. Other faces, endings or oxygen contents can give very different values."], "caution": "Some of these results are doubtful; see the notes after them.", "substrate": {"formula": "CdAs2O6", "space_group": "P-31m", "lattice_lengths_A": [4.844, 4.844, 4.877], "face": "(10-10)", "cells_in_the_ending": 1, "outer_planes_before_relaxing": "AsO₂, CdO₂ at 1.6 Å, AsO₂ at 3.1 Å", "on_the_relaxed_bare_face": "each element's outermost atom lies at a depth of 0.0 Å for O, 1.0 Å for As and 2.1 Å for Cd", "hse06_gap_eV": 4.22, "r2scan_rvv10_gap_without_spin_orbit_coupling_eV": 3.05, "spin_orbit_coupling_included": true, "bare_ionisation_energy_eV": 10.31, "bare_electron_affinity_eV": 6.09}, "film": {"formula": "V6Si5", "space_group": "Ibam", "lattice_lengths_A": [7.438, 15.801, 4.793], "face": "(010)", "cells_in_the_ending": 1, "outer_planes_before_relaxing": "V₂Si₂, V₂ at 1.3 Å, V₂ at 2.0 Å, Si₂ at 2.4 Å", "on_the_relaxed_bare_face": "each element's outermost atom lies at a depth of 0.0 Å for Si and 0.3 Å for V", "note": "The lattice lengths are the unstrained crystal's, and the bare levels the strained film's.", "bare_work_function_eV": 4.2}, "fit": "2 cells of V₆Si₅(010) on 3 of CdAs₂O₆(10-10), with [001] along [1-210], in 70.9 Å² and 223 atoms; the film is strained by +1.1% and −1.7% in the plane and +0.6% along its normal", "values": {"electron_barrier_eV": 0.63, "hole_barrier_eV": 3.59, "work_of_separation_J_per_m2": 3.96, "shortest_distance_across_A": 1.68, "interface_dipole_eV": -2.52}, "standard_errors": {}, "definitions": {"electron_barrier_eV": "The substrate's conduction edge less the Fermi level.", "hole_barrier_eV": "The Fermi level less the substrate's valence edge.", "work_of_separation_J_per_m2": "The energy to part the interface into two relaxed slabs, with the film still strained.", "shortest_distance_across_A": "The shortest distance between an atom of the substrate and one of the film.", "interface_dipole_eV": "How far joining raises the film's levels against the substrate's, from where a common vacuum level puts them."}, "search": ["the learned potential PET-MAD, with D3's dispersion, relaxed 32 placings of 3 pairs of endings, and has a work of separation of 3.92 J/m² for this one", "CdAs₂O₆ ends, before relaxing and in one cell of its face, in AsO₂, CdO₂ at 1.6 Å, AsO₂ at 3.1 Å", "V₆Si₅ ends, before relaxing and in one cell of its face, in V₂Si₂, V₂ at 1.3 Å, V₂ at 2.0 Å, Si₂ at 2.4 Å"], "other_endings": ["in the same DFT with V₆Si₅ ending in Si, V₂Si₂ at 1.0 Å, V₂ at 2.3 Å, V₂ at 3.0 Å (the cut goes through a plane of Si₂, and leaves it partly filled, with Si), which ranks 0.86 J/m² behind: electron barrier 0.07 eV, hole barrier 4.15 eV, dipole −1.33 eV and work of separation 3.06 J/m², with a bare work function of 4.82 eV for V₆Si₅ and Si–O nearest across (its joined cell's furthest atom, of O, moved 2.26 Å; less sure, for charge in r²SCAN's own bands, a rearranged joined cell, a rearranged bare slab and the start of a reaction or of mixing)"], "bonding": "shortest distance across 1.68 Å (Si–O, the film's atom first); contacts within 1.17 times their covalent radii and 0.7 Å of both atoms' shortest: Si–O 4.2 per nm² at 1.68–1.72 Å, V–O 15.5 per nm² at 1.92–2.01 Å, Si–As 1.4 per nm² at 2.37 Å, V–As 4.2 per nm² at 2.42–2.60 Å", "structure": {"cell_A": [[4.844, 0.0, 0.0], [0.0, 14.632, 0.0], [0.0, 0.0, 50.4]], "symbols": "O O As Cd O O As O O O O As Cd O O As O O O O As Cd O O As O O O O As Cd O O As O O O O As Cd O O As O O O O As Cd O O As O O O O As Cd O O As O O O O As Cd O O As O O O O As Cd O O As O O O O As Cd O O As O O O O As Cd O O As O O O O As Cd O O As O O O O As Cd O O As O O O O As Cd O O As O O O O As Cd O O As O O Si Si Si Si V V V V V V Si Si Si Si V V V V V V Si Si Si Si Si Si V V V V V V Si Si Si Si V V V V V V Si Si Si Si Si Si V V V V V V Si Si Si Si V V V V V V Si Si Si Si Si Si V V V V V V Si Si Si Si V V V V V V Si Si", "substrate_atoms": 135, "positions_from_the_learned_potential_A": [[3.6, 1.44, 6.91], [1.26, 3.41, 6.89], [2.43, 2.43, 7.51], [4.84, 14.63, 8.51], [3.12, 3.44, 8.84], [1.72, 1.44, 8.84], [2.42, 2.44, 10.25], [0.92, 3.47, 10.36], [3.93, 1.4, 10.36], [1.51, 1.42, 11.44], [3.33, 3.46, 11.44], [4.84, 2.44, 11.58], [2.42, 0.0, 12.98], [0.6, 3.46, 12.98], [4.24, 1.42, 12.98], [4.84, 2.44, 14.38], [3.33, 3.46, 14.56], [1.51, 1.42, 14.56], [3.93, 1.42, 15.6], [0.91, 3.46, 15.6], [2.42, 2.44, 15.78], [4.84, 0.0, 17.18], [3.02, 3.46, 17.18], [1.82, 1.42, 17.18], [2.42, 2.44, 18.58], [0.91, 3.46, 18.76], [3.93, 1.42, 18.76], [1.51, 1.42, 19.8], [3.33, 3.46, 19.8], [0.0, 2.44, 19.98], [2.42, 0.0, 21.38], [0.6, 3.46, 21.38], [4.24, 1.42, 21.38], [0.01, 2.42, 22.79], [3.37, 3.45, 23.09], [1.54, 1.43, 22.96], [3.96, 1.36, 24.02], [0.93, 3.42, 24.08], [2.42, 2.34, 24.36], [0.07, 0.09, 25.45], [3.07, 3.32, 25.83], [1.86, 1.22, 25.59], [2.92, 2.41, 27.57], [0.77, 4.35, 27.57], [0.45, 2.09, 28.93], [3.6, 6.32, 6.91], [1.26, 8.29, 6.89], [2.43, 7.31, 7.51], [4.84, 4.88, 8.51], [3.12, 8.31, 8.84], [1.72, 6.31, 8.84], [2.42, 7.31, 10.25], [0.92, 8.35, 10.36], [3.93, 6.28, 10.36], [1.51, 6.3, 11.44], [3.33, 8.33, 11.44], [4.84, 7.31, 11.58], [2.42, 4.88, 12.98], [0.6, 8.34, 12.98], [4.24, 6.29, 12.98], [4.84, 7.32, 14.38], [3.33, 8.34, 14.56], [1.51, 6.29, 14.56], [3.93, 6.29, 15.6], [0.91, 8.34, 15.6], [2.42, 7.32, 15.78], [4.84, 4.88, 17.18], [3.02, 8.34, 17.18], [1.82, 6.29, 17.18], [2.42, 7.32, 18.58], [0.91, 8.34, 18.76], [3.93, 6.29, 18.76], [1.51, 6.29, 19.8], [3.33, 8.34, 19.8], [0.0, 7.32, 19.98], [2.42, 4.88, 21.38], [0.6, 8.34, 21.38], [4.24, 6.29, 21.38], [0.0, 7.3, 22.73], [3.33, 8.34, 22.92], [1.48, 6.3, 22.93], [3.93, 6.3, 24.0], [0.89, 8.32, 24.0], [2.41, 7.31, 24.1], [4.8, 4.79, 25.49], [3.0, 8.44, 25.53], [1.82, 6.32, 25.56], [2.47, 7.36, 26.88], [0.7, 9.36, 28.98], [4.1, 6.67, 27.1], [3.6, 11.2, 6.91], [1.26, 13.17, 6.89], [2.43, 12.18, 7.51], [4.84, 9.75, 8.51], [3.12, 13.19, 8.84], [1.72, 11.19, 8.84], [2.42, 12.19, 10.25], [0.92, 13.23, 10.36], [3.93, 11.16, 10.36], [1.51, 11.17, 11.44], [3.33, 13.21, 11.44], [4.84, 12.19, 11.58], [2.42, 9.75, 12.98], [0.6, 13.22, 12.98], [4.24, 11.17, 12.98], [4.84, 12.19, 14.38], [3.33, 13.22, 14.56], [1.51, 11.17, 14.56], [3.93, 11.17, 15.6], [0.91, 13.22, 15.6], [2.42, 12.19, 15.78], [4.84, 9.75, 17.18], [3.02, 13.22, 17.18], [1.82, 11.17, 17.18], [2.42, 12.19, 18.58], [0.91, 13.22, 18.76], [3.93, 11.17, 18.76], [1.51, 11.17, 19.8], [3.33, 13.22, 19.8], [0.0, 12.19, 19.98], [2.42, 9.75, 21.38], [0.6, 13.22, 21.38], [4.24, 11.17, 21.38], [0.02, 12.18, 22.74], [3.36, 13.2, 22.91], [1.54, 11.15, 22.92], [3.94, 11.16, 23.98], [0.91, 13.16, 24.03], [2.43, 12.2, 24.08], [0.0, 9.74, 25.38], [3.13, 13.12, 25.55], [1.81, 11.09, 25.5], [2.66, 11.96, 26.8], [0.39, 14.35, 27.58], [4.04, 10.94, 27.12], [3.06, 9.4, 43.51], [0.64, 9.4, 43.51], [1.85, 13.96, 43.02], [4.27, 12.17, 43.02], [1.85, 11.34, 42.8], [4.27, 0.15, 42.8], [4.28, 10.26, 41.4], [1.85, 1.24, 41.4], [3.06, 13.06, 40.97], [0.64, 13.07, 40.97], [4.27, 0.58, 40.42], [1.85, 10.91, 40.43], [1.85, 14.5, 39.31], [4.28, 11.62, 39.32], [3.06, 2.09, 38.89], [0.64, 2.09, 38.89], [1.85, 12.25, 38.2], [4.27, 13.88, 38.2], [4.27, 11.21, 36.97], [1.85, 0.28, 36.97], [4.27, 1.4, 36.91], [1.85, 10.09, 36.91], [0.64, 13.06, 35.9], [3.06, 13.06, 35.91], [4.27, 10.09, 34.9], [1.85, 1.4, 34.9], [4.27, 0.29, 34.84], [1.85, 11.21, 34.84], [1.85, 13.89, 33.64], [4.27, 12.25, 33.66], [0.64, 9.4, 32.93], [3.07, 9.4, 32.94], [1.84, 11.62, 32.49], [4.26, 14.52, 32.51], [4.26, 10.93, 31.44], [1.87, 0.59, 31.37], [0.59, 13.11, 30.86], [3.06, 13.07, 30.88], [4.28, 1.26, 30.39], [1.85, 10.21, 30.39], [1.65, 0.51, 28.91], [4.5, 11.04, 29.06], [1.83, 12.25, 29.0], [4.13, 13.97, 28.77], [3.06, 2.09, 43.51], [0.64, 2.08, 43.51], [1.85, 6.64, 43.02], [4.27, 4.86, 43.02], [1.85, 4.02, 42.8], [4.27, 7.46, 42.8], [4.28, 2.94, 41.4], [1.85, 8.55, 41.4], [3.06, 5.75, 40.97], [0.64, 5.75, 40.97], [4.27, 7.9, 40.42], [1.85, 3.6, 40.43], [1.85, 7.19, 39.31], [4.28, 4.3, 39.32], [3.06, 9.41, 38.89], [0.64, 9.41, 38.89], [1.85, 4.93, 38.2], [4.27, 6.56, 38.2], [4.27, 3.89, 36.97], [1.85, 7.6, 36.97], [4.27, 8.71, 36.91], [1.85, 2.78, 36.91], [0.64, 5.75, 35.9], [3.06, 5.75, 35.91], [4.27, 2.78, 34.9], [1.85, 8.72, 34.9], [4.27, 7.6, 34.84], [1.85, 3.89, 34.84], [1.86, 6.56, 33.66], [4.26, 4.92, 33.65], [0.64, 2.09, 32.95], [3.05, 2.08, 32.94], [1.84, 4.3, 32.48], [4.28, 7.18, 32.48], [4.24, 3.61, 31.42], [1.88, 7.85, 31.47], [0.65, 5.72, 30.78], [3.06, 5.72, 30.85], [4.3, 8.58, 30.36], [1.8, 2.92, 30.36], [1.67, 7.64, 29.12], [4.39, 3.87, 28.98], [1.91, 4.93, 28.71], [4.2, 6.59, 28.83]], "relaxed_positions_A": [[3.6, 1.44, 6.91], [1.26, 3.41, 6.89], [2.43, 2.43, 7.51], [4.84, 14.63, 8.51], [3.12, 3.44, 8.84], [1.72, 1.44, 8.84], [2.42, 2.44, 10.25], [0.92, 3.47, 10.36], [3.93, 1.4, 10.36], [1.51, 1.42, 11.44], [3.33, 3.46, 11.44], [4.84, 2.44, 11.58], [2.42, 0.0, 12.98], [0.6, 3.46, 12.98], [4.24, 1.42, 12.98], [4.84, 2.44, 14.38], [3.33, 3.46, 14.56], [1.51, 1.42, 14.56], [3.93, 1.42, 15.6], [0.91, 3.46, 15.6], [2.42, 2.44, 15.78], [4.84, 0.0, 17.18], [3.02, 3.46, 17.18], [1.82, 1.42, 17.18], [2.42, 2.44, 18.58], [0.91, 3.46, 18.76], [3.93, 1.42, 18.76], [1.51, 1.42, 19.8], [3.33, 3.46, 19.8], [0.0, 2.44, 19.98], [2.42, 0.0, 21.38], [0.6, 3.46, 21.38], [4.24, 1.42, 21.38], [-0.01, 2.45, 22.8], [3.32, 3.45, 22.9], [1.48, 1.43, 23.08], [3.9, 1.48, 24.08], [0.89, 3.52, 23.98], [2.43, 2.6, 24.34], [0.09, 0.11, 25.42], [2.96, 3.7, 25.52], [1.8, 1.51, 25.77], [2.68, 1.59, 27.47], [0.45, 3.94, 27.61], [0.27, 1.64, 29.1], [3.6, 6.32, 6.91], [1.26, 8.29, 6.89], [2.43, 7.31, 7.51], [4.84, 4.88, 8.51], [3.12, 8.31, 8.84], [1.72, 6.31, 8.84], [2.42, 7.31, 10.25], [0.92, 8.35, 10.36], [3.93, 6.28, 10.36], [1.51, 6.3, 11.44], [3.33, 8.33, 11.44], [4.84, 7.31, 11.58], [2.42, 4.88, 12.98], [0.6, 8.34, 12.98], [4.24, 6.29, 12.98], [4.84, 7.32, 14.38], [3.33, 8.34, 14.56], [1.51, 6.29, 14.56], [3.93, 6.29, 15.6], [0.91, 8.34, 15.6], [2.42, 7.32, 15.78], [4.84, 4.88, 17.18], [3.02, 8.34, 17.18], [1.82, 6.29, 17.18], [2.42, 7.32, 18.58], [0.91, 8.34, 18.76], [3.93, 6.29, 18.76], [1.51, 6.29, 19.8], [3.33, 8.34, 19.8], [0.0, 7.32, 19.98], [2.42, 4.88, 21.38], [0.6, 8.34, 21.38], [4.24, 6.29, 21.38], [0.0, 7.31, 22.76], [3.35, 8.37, 22.95], [1.52, 6.32, 22.93], [3.94, 6.32, 23.99], [0.93, 8.36, 23.98], [2.43, 7.33, 24.14], [4.83, 4.77, 25.54], [3.02, 8.35, 25.58], [1.75, 6.33, 25.52], [2.41, 7.24, 26.91], [0.22, 8.76, 29.02], [4.0, 6.4, 27.14], [3.6, 11.2, 6.91], [1.26, 13.17, 6.89], [2.43, 12.18, 7.51], [4.84, 9.75, 8.51], [3.12, 13.19, 8.84], [1.72, 11.19, 8.84], [2.42, 12.19, 10.25], [0.92, 13.23, 10.36], [3.93, 11.16, 10.36], [1.51, 11.17, 11.44], [3.33, 13.21, 11.44], [4.84, 12.19, 11.58], [2.42, 9.75, 12.98], [0.6, 13.22, 12.98], [4.24, 11.17, 12.98], [4.84, 12.19, 14.38], [3.33, 13.22, 14.56], [1.51, 11.17, 14.56], [3.93, 11.17, 15.6], [0.91, 13.22, 15.6], [2.42, 12.19, 15.78], [4.84, 9.75, 17.18], [3.02, 13.22, 17.18], [1.82, 11.17, 17.18], [2.42, 12.19, 18.58], [0.91, 13.22, 18.76], [3.93, 11.17, 18.76], [1.51, 11.17, 19.8], [3.33, 13.22, 19.8], [0.0, 12.19, 19.98], [2.42, 9.75, 21.38], [0.6, 13.22, 21.38], [4.24, 11.17, 21.38], [-0.01, 12.2, 22.75], [3.32, 13.21, 22.91], [1.49, 11.17, 22.94], [3.91, 11.17, 23.94], [0.9, 13.21, 23.99], [2.41, 12.2, 24.14], [0.02, 9.8, 25.38], [3.09, 13.2, 25.49], [1.83, 11.18, 25.54], [2.7, 12.11, 26.97], [0.32, 13.99, 27.54], [3.93, 10.75, 27.15], [2.69, 8.89, 43.5], [0.27, 8.89, 43.5], [1.48, 13.45, 43.01], [3.9, 11.66, 43.01], [1.48, 10.83, 42.79], [3.9, -0.36, 42.79], [3.9, 9.75, 41.4], [1.48, 0.73, 41.39], [2.69, 12.56, 40.97], [0.27, 12.56, 40.96], [3.9, 0.07, 40.42], [1.48, 10.41, 40.42], [1.48, 14.0, 39.3], [3.9, 11.11, 39.31], [2.69, 1.58, 38.88], [0.27, 1.58, 38.88], [1.48, 11.74, 38.19], [3.9, 13.37, 38.19], [3.9, 10.7, 36.97], [1.48, -0.22, 36.96], [3.9, 0.89, 36.9], [1.48, 9.59, 36.9], [0.27, 12.56, 35.9], [2.69, 12.56, 35.9], [3.9, 9.59, 34.9], [1.48, 0.89, 34.9], [3.9, -0.22, 34.84], [1.48, 10.7, 34.84], [1.47, 13.38, 33.64], [3.91, 11.73, 33.62], [0.26, 8.9, 32.92], [2.69, 8.89, 32.94], [1.48, 11.13, 32.47], [3.89, 13.98, 32.48], [3.87, 10.41, 31.43], [1.53, 0.06, 31.39], [0.24, 12.57, 30.77], [2.69, 12.56, 30.76], [3.95, 0.81, 30.4], [1.41, 9.62, 30.39], [1.43, 0.09, 28.94], [4.08, 10.46, 29.04], [1.48, 11.56, 28.94], [3.9, 13.56, 28.63], [2.69, 1.58, 43.5], [0.27, 1.58, 43.5], [1.48, 6.13, 43.01], [3.9, 4.35, 43.01], [1.48, 3.51, 42.79], [3.9, 6.96, 42.79], [3.9, 2.43, 41.4], [1.48, 8.05, 41.39], [2.69, 5.24, 40.97], [0.27, 5.24, 40.96], [3.9, 7.39, 40.42], [1.48, 3.09, 40.42], [1.48, 6.68, 39.3], [3.9, 3.8, 39.31], [2.69, 8.9, 38.88], [0.27, 8.9, 38.88], [1.48, 4.43, 38.19], [3.9, 6.05, 38.19], [3.9, 3.39, 36.97], [1.48, 7.09, 36.96], [3.9, 8.21, 36.9], [1.48, 2.27, 36.9], [0.27, 5.24, 35.9], [2.69, 5.24, 35.9], [3.9, 2.27, 34.9], [1.48, 8.21, 34.9], [3.9, 7.09, 34.84], [1.48, 3.39, 34.84], [1.48, 6.05, 33.66], [3.9, 4.41, 33.64], [0.27, 1.58, 32.9], [2.69, 1.59, 32.92], [1.47, 3.81, 32.49], [3.91, 6.66, 32.49], [3.89, 3.13, 31.39], [1.5, 7.33, 31.48], [0.28, 5.24, 30.75], [2.69, 5.21, 30.88], [3.83, 8.02, 30.35], [1.51, 2.44, 30.37], [1.41, 7.18, 29.12], [3.99, 3.29, 28.93], [1.63, 4.55, 28.64], [3.78, 5.97, 28.79]], "largest_force_eV_per_A": 0.075}, "notes_on_the_results": {"warnings": ["The joined cell has rearranged, moving an atom of O in CdAs₂O₆ by 2.3 Å, and another search could end elsewhere.", "The crystals have begun to react or mix, and the values include that. These atoms have lost at least half of their shortest bonds to their own crystal, and are bonded to the other: 1 As of CdAs₂O₆ (from O to V), 2 O of CdAs₂O₆ (from As to Si) and 2 O of CdAs₂O₆ (from As to V).", "Alone, the slab of CdAs₂O₆ has rearranged, moving an atom of O by 1.3 Å. Its bare levels are that slab's, and the work is measured against it."]}, "run_times": ["structure search with the learned potential PET-MAD and D3 (223 atoms): 751 s on 16 vCPUs (AMD EPYC).", "r²SCAN+rVV10 potentials and edges of a bulk crystal in our DFT code (9 atoms): 6 s on 16 vCPUs (AMD EPYC).", "HSE06 band edges of a bulk crystal in our DFT code (9 atoms): 12 s on 16 vCPUs (AMD EPYC).", "r²SCAN+rVV10 relaxation of a slab in our DFT code, 7 runs (88 to 223 atoms): 79 to 3,851 s each on 16 vCPUs (AMD EPYC, Intel Xeon).", "r²SCAN+rVV10 single point of a slab in our DFT code, 2 runs (223 atoms): 306 s each on 60 vCPUs (AMD EPYC).", "r²SCAN+rVV10 single point of a slab in our DFT code, 3 runs (88 to 135 atoms): 40 to 106 s each on 16 vCPUs (AMD EPYC)."]}